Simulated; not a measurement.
{"material": "perovskite BaTiO₃ with 6 Nd for Ba and 6 Al for Ti in 8 formula units, with its cations in a quasi-random order, stress-free", "wanted": "its energy against competing phases", "series": ["perovskite ATiO₃ with 6 Nd for A and 6 Al for Ti in 8 formula units, with its cations in a quasi-random order, stress-free: A changes", "perovskite BaTiO₃ with 6 M for Ba and 6 Al for Ti in 8 formula units, with its cations in a quasi-random order, stress-free: M changes", "perovskite BaTiO₃ with n times 1 Nd for Ba and 1 Al for Ti, with its cations in a quasi-random order, stress-free: the share changes"], "method": "Plane-wave PAW DFT in VASP 6.6.1 (a patched build, r10), at 0 K and without spin, in a neutral periodic cell, Ba₂Nd₆Ti₂Al₆O₂₄. It has a cutoff of 600 eV, mostly the GW potentials, a correction for Pulay stress, and 8 k-points, moved a quarter of a step off Γ. The 4f shell of Nd is held in the core. Its cations' order is the one in that cell whose pair correlations are nearest to a random alloy's. The learned potential PET-MAD searched for distortions from 34 shaken starts, and PBEsol relaxed its lowest minimum. As the cell repeats, its remaining Ba and Ti atoms form endless rows of sites under 4 Å apart. Each functional relaxed the atoms and the lattice itself, and went on downhill wherever a vibration at Γ was unstable, alone or with a strain, whose stiffness was taken from the learned potential. So only distortions with this cell's period were tried. Each other phase has its own search and relaxations, in a cell and on a k-mesh of its own. HSE06's energies are for the r²SCAN+rVV10 structures, as PBEsol's on a fine k-mesh plus the hybrid's change from it on a coarse one.", "definitions": "A formula unit is that of the undoped host, BaTiO₃, with its share of any added or missing atoms. Energies have no zero-point or thermal part, and no surfaces. A cell's framework is the bonds of the cations on Ti's sites, up to 1.3 times each one's mean length. The cell counts as its phase while it keeps most of the ideal framework's bonds, gains few others, and keeps roughly its shape, so it may be tilted, distorted, or rebuilt around a dopant. Coordinations are Hoppe's effective ones. Other compounds of these elements, which weren't tried, may lie lower.", "known_errors": ["These energies have no check against measurements for such oxides.", "In four cases, finer k-meshes moved these energies by up to 1.5 meV per formula unit (6% of that difference), and HSE06's by up to 4 meV (1% of that one).", "A doped cell is one arrangement, and not an average over them. So the arrangement, and the cell's shape, can decide the sign of a change, and of a trend with the share.", "The learned potential slightly favours polar forms. Of the first 135 cells that were searched again from another seed, two ended lower, by 1 and 4 meV per formula unit. "], "a_formula_unit_could_split_into": {"perovskite BaTiO₃": 0.25, "perovskite NdAlO₃": 0.75}, "its energy over the compounds into which it could split, in meV per formula unit": {"r²SCAN+rVV10": 173.1, "PBEsol": 149.3, "LDA": 146.2, "HSE06": 177.4, "methods_agree_on_the_sign": "yes"}, "each_phase_in_r²SCAN+rVV10": {"perovskite": {"space_group": "Ama2", "a_b_c_A": [3.819, 3.792, 3.819], "volume_per_formula_unit_A3": 55.3, "mean_bond_A_and_coordination": {"Ba": [2.763, 11.3], "Nd": [2.597, 10.5], "Al": [1.911, 6.0], "Ti": [1.939, 6.0]}, "framework's_bonds": {"ideal": 48, "lost": 0, "new": 0}, "largest_shift_from_an_ideal_site_A": 0.41, "HSE06_gap_eV": 4.23}, "perovskite BaTiO₃": {"space_group": "R3m", "a_b_c_A": [4.005, 4.005, 4.007], "volume_per_formula_unit_A3": 64.27, "mean_bond_A_and_coordination": {"Ba": [2.829, 11.9], "Ti": [1.952, 5.1]}, "framework's_bonds": {"ideal": 24, "lost": 0, "new": 0}, "largest_shift_from_an_ideal_site_A": 0.19, "HSE06_gap_eV": 3.87}, "perovskite NdAlO₃": {"space_group": "R-3c", "a_b_c_A": [3.747, 3.747, 3.746], "volume_per_formula_unit_A3": 52.6, "mean_bond_A_and_coordination": {"Nd": [2.577, 10.2], "Al": [1.89, 6.0]}, "framework's_bonds": {"ideal": 24, "lost": 0, "new": 0}, "largest_shift_from_an_ideal_site_A": 0.25, "HSE06_gap_eV": 5.61}}, "run_times": ["a search with the learned potential PET-MAD, 3 runs (20 to 40 atoms): 71 to 165 s each on 16 vCPUs (AMD EPYC).", "PBEsol relaxation in VASP, 3 runs (40 atoms): 236 to 655 s each on 32 vCPUs (AMD EPYC, Intel Xeon).", "PBEsol forces on displaced atoms in VASP, 4 runs (40 atoms): 790 to 968 s each on 32 vCPUs (Intel Xeon).", "r²SCAN+rVV10 relaxation in VASP (40 atoms): 1,193 s on 32 vCPUs (AMD EPYC).", "PBEsol permittivity and Born charges by perturbation theory in VASP, 2 runs (40 atoms): 1,105 to 1,830 s each on 32 vCPUs (AMD EPYC, Intel Xeon).", "r²SCAN+rVV10 forces on displaced atoms in VASP, 3 runs (40 atoms): 670 to 928 s each on 32 vCPUs (AMD EPYC, Intel Xeon).", "r²SCAN+rVV10 relaxation under constant forces in VASP (40 atoms): 1,002 s on 32 vCPUs (Intel Xeon).", "r²SCAN+rVV10 levels on a fine mesh in VASP (40 atoms): 734 s on 32 vCPUs (AMD EPYC).", "PBEsol relaxation under constant forces in VASP (40 atoms): 179 s on 32 vCPUs (AMD EPYC).", "PBEsol levels on a fine mesh in VASP, 2 runs (40 atoms): 222 to 439 s each on 32 vCPUs (AMD EPYC, Intel Xeon).", "LDA relaxation in VASP (40 atoms): 522 s on 32 vCPUs (AMD EPYC).", "LDA forces on displaced atoms in VASP (40 atoms): 793 s on 32 vCPUs (Intel Xeon).", "LDA permittivity and Born charges by perturbation theory in VASP (40 atoms): 3,412 s on 32 vCPUs (Intel Xeon).", "LDA relaxation under constant forces in VASP (40 atoms): 278 s on 32 vCPUs (Intel Xeon).", "LDA levels on a fine mesh in VASP (40 atoms): 374 s on 32 vCPUs (Intel Xeon).", "HSE06 single point in VASP, 3 runs (20 to 40 atoms): 289 to 840 s each on 32 vCPUs (AMD EPYC).", "dielectric-dependent hybrid single point in VASP (40 atoms): 545 s on 32 vCPUs (Intel Xeon).", "PBEsol relaxation in VASP, 6 runs (20 atoms): 75 to 265 s each on 16 vCPUs (AMD EPYC, Intel Xeon).", "PBEsol forces on displaced atoms in VASP, 4 runs (20 atoms): 328 to 845 s each on 16 vCPUs (AMD EPYC).", "r²SCAN+rVV10 relaxation in VASP, 4 runs (20 atoms): 366 to 1,280 s each on 16 vCPUs (AMD EPYC).", "PBEsol permittivity and Born charges by perturbation theory in VASP, 2 runs (20 atoms): 369 to 1,120 s each on 16 vCPUs (AMD EPYC, Intel Xeon).", "r²SCAN+rVV10 forces on displaced atoms in VASP, 8 runs (20 atoms): 351 to 859 s each on 16 vCPUs (AMD EPYC).", "LDA relaxation in VASP, 3 runs (20 atoms): 174 to 432 s each on 16 vCPUs (AMD EPYC, Intel Xeon).", "LDA forces on displaced atoms in VASP, 4 runs (20 atoms): 147 to 547 s each on 16 vCPUs (AMD EPYC, Intel Xeon).", "PBEsol levels on a fine mesh in VASP, 2 runs (20 atoms): 79 to 291 s each on 16 vCPUs (AMD EPYC)."]}